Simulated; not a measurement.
{"formula": "Gd6H2C3O", "space_group": "C2/m", "property": "orbital make-up of the electronic states", "method": {"name": "r²SCAN, with Löwdin's projections of the states", "program": "our DFT code", "known_error": "In our tests on 61 crystals, our DFT code and VASP agreed within 0.05 eV on a centre and 1 point on a share nine times in ten, but another choice of orbitals often changes a share by 10 to 60% of itself, and typically moves a centre by 0.1 eV, or by 0.3 for an early metal's d and 0.7 for a metal's p."}, "notes": ["Our DFT code projects the states on free atoms' orbitals, made orthogonal by Löwdin's method, and our own script averages over energy, so counts and shares are approximate.", "A shell's centre is the mean energy of the middle 80% of its filled states, over all its element's atoms, and its marks are the means around their 10% and 90% points. Its count includes its share of the bonds, so a formally empty shell has one too.", "What a shell has below the lowest energy that is counted, as in the 2s bands of N, O and F, is left out, so its count can be short.", "r²SCAN puts Gd's filled 4f states about 3 eV too high, and its empty ones too low.", "Energies are from the Fermi level, and states are counted down to −12 eV. A shell may have gaps between its marks, so its centre is a mean and needn't be a level. Weight in a distant band can pull a mark far out, and the centre too.", "Densities of states are of both spins, and are converged to about 5%, except beside narrow peaks and in dips. Those at the Fermi level are averaged over about 0.1 eV, so beside a steep edge they take in its tail.", "The rest of the states lies in shells that aren't named, such as most elements' outer s, or in no orbital, as between the atoms. Most metals' empty p shells aren't projected on, so their neighbours' counts and shares take in part of that weight.", "The d shell of Gd is wide enough to take in part of the neighbours' states, so its weight in the filled states and at the Fermi level can be too high.", "These states are calculated without spin–orbit coupling, which would split Gd 4f.", "The remaining notes are on the crystal's structure and ground state.", "r²SCAN can choose the wrong magnetic order in a metal."], "structure": {"cell": {"a": 15.512, "b": 3.624, "c": 7.181, "beta": 102.21}, "sites": [["Gd", "4i", 0.1638, 0, 0.0959], ["Gd", "4i", 0.1665, 0, 0.5679], ["Gd", "4i", 0.4955, 0, 0.7511], ["H", "4i", 0.3366, 0, 0.1765], ["C", "2a", 0, 0, 0], ["C", "4i", 0.3341, 0, 0.6662], ["O", "2c", 0, 0, 0.5]], "relaxed_in": "r²SCAN", "starting_structure": "a guess, made by putting other elements into another crystal's structure, and relaxing or resizing it with learned potentials"}, "values": {"filled_shells": {"Gd 5d": {"electrons_per_atom": 1.9, "centre_eV": -2.72, "lower_mark_eV": -7.8, "upper_mark_eV": -0.7}, "Gd 4f": {"electrons_per_atom": 7.0, "centre_eV": -4.8, "lower_mark_eV": -5.0, "upper_mark_eV": -4.6}, "H 1s": {"electrons_per_atom": 1.2, "centre_eV": -5.15, "lower_mark_eV": -5.9, "upper_mark_eV": -2.9}, "C 2p": {"electrons_per_atom": 3.2, "centre_eV": -1.76, "lower_mark_eV": -2.9, "upper_mark_eV": -1.3}, "O 2p": {"electrons_per_atom": 4.9, "centre_eV": -4.88, "lower_mark_eV": -5.4, "upper_mark_eV": -3.7}}, "states_at_the_fermi_level_per_eV_per_atom": 0.2, "mean_states_per_eV_per_atom_in_ranges_from_the_fermi_level": {"−1.5 to 0 eV": 0.41, "−0.3 to 0 eV": 0.18, "0 to 0.3 eV": 0.25, "0 to 1.5 eV": 0.38}, "shares_at_the_fermi_level_percent": {"Gd 5d": 83, "C 2p": 8, "O 2p": 2, "Gd 4f": 1, "the rest": 6}, "states_at_the_fermi_level_per_eV_per_atom_of_its_element": {"Gd 5d": 0.34, "Gd 4f": 0.003, "H 1s": 0.004, "C 2p": 0.062, "O 2p": 0.04}}, "ground_state": {"method": "r²SCAN", "program": "our DFT code", "energy_above_hull_meV_per_atom": 9, "magnetic_order": "ferromagnetic"}, "notes_on_the_results": {"notes": ["Within 1.5 eV of the Fermi level the density of states, per eV and atom and averaged over about 0.1 eV, is highest (1.45) at −1.35 eV. It stays above half of that from −2.08 to −1.18 eV, which reaches beyond those 1.5 eV. Within 1.5 eV of the Fermi level it is lowest (0.088) at −0.90 eV."]}, "run_times": {"this_property": ["Our DFT code, r²SCAN single point with density of states (12 atoms, 500 k-points, 3,610-point k-mesh for the density of states, spin-polarised): 4.5 min on 16 vCPUs (Intel Xeon)."]}}